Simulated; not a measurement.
{"series": "Adsorption of Si2Cl6 on bixbyite Y₂O₃(111)", "what_changes": "how the surface is ended", "about": "These values are gathered from the members' own records, and the series may have further members that aren't given here. A pair of members is compared in the methods that have both. The methods disagree on it if two put it in opposite orders, each by more than any stated margin, and it's otherwise too close to tell if one is within that margin. Signs are counted likewise. A percentage is null where the mean size is within the margin. Agreement between methods doesn't show that they're right.", "quantities": [{"quantity": "adsorption energy, in eV", "methods_and_checks": ["Plane-wave PAW DFT, with one adsorbate in a periodic slab's cell. A learned potential proposed the poses, r²SCAN+rVV10 relaxed the best, and the other functionals took its lowest structure, which they relaxed again on metals and left as it was elsewhere, so another form may be lower in them. Each value is for the lowest structure found in which the adsorbate stays whole, counted from the clean slab and the free adsorbate, and is negative for binding. A member that reacted in every start, or in effect in its lowest structure, is missing. Reactions weren't searched for and no barrier was calculated, so a member with no remark on a lower product may be only metastable too. Members can also differ in their cell, as each one's coverage shows, and unlike surfaces in their slab's thickness and in how fully they're ended."], "members": [{"member": "bare bixbyite Y₂O₃(111)", "note": "0.5 per nm²; Si bonded to the surface's O at 1.64 Å; the search also met a lower product of a reaction, at -7.39 eV in r²SCAN+rVV10; its class is unchecked against measurements", "r²SCAN+rVV10": -2.45, "rev-vdW-DF2": -2.11, "RPBE-D3": -1.81, "HSE06-D3": -2.85, "ωB97M-V": -2.56}, {"member": "fluorinated bixbyite Y₂O₃(111), with 3.1 bridging F per nm²", "note": "0.5 per nm²; Si bonded to the surface's O at 1.64 Å; the search also met a lower product of a reaction, at -4.63 eV in r²SCAN+rVV10; its class is unchecked against measurements", "r²SCAN+rVV10": -2.39, "rev-vdW-DF2": -1.97, "RPBE-D3": -1.53, "HSE06-D3": -2.7, "ωB97M-V": -2.49}, {"member": "hydroxylated bixbyite Y₂O₃(111), with 3.1 bridging OH per nm²", "note": "0.5 per nm²; Si bonded to the surface's O at 1.62 Å, hydrogen-bonded, with 1 Si–Cl bond much stretched; the search also met a lower product of a reaction, at -5.23 eV in r²SCAN+rVV10; its class is unchecked against measurements; its own record has a doubt", "r²SCAN+rVV10": -2.85, "rev-vdW-DF2": -2.43, "RPBE-D3": -2.17, "HSE06-D3": -3.2, "ωB97M-V": -2.97}], "agreement": {"margin": 0.05, "all methods": {"on_each_member's_sign": {"agree": 3, "disagree": 0}, "on_each_pair's_order": {"agree": 3, "disagree": 0}}, "rev-vdW-DF2 against r²SCAN+rVV10": {"on_each_member's_sign": {"agree": 3, "disagree": 0}, "on_each_pair's_order": {"agree": 3, "disagree": 0}, "mean_difference": 0.393, "mean_absolute_difference_as_percent_of_the_mean_size": 15.3, "mean_absolute_difference_in_changes_between_members_as_percent_of_their_mean_size": 17.4}, "RPBE-D3 against r²SCAN+rVV10": {"on_each_member's_sign": {"agree": 3, "disagree": 0}, "on_each_pair's_order": {"agree": 3, "disagree": 0}, "mean_difference": 0.727, "mean_absolute_difference_as_percent_of_the_mean_size": 28.3, "mean_absolute_difference_in_changes_between_members_as_percent_of_their_mean_size": 47.8}, "HSE06-D3 against r²SCAN+rVV10": {"on_each_member's_sign": {"agree": 3, "disagree": 0}, "on_each_pair's_order": {"agree": 3, "disagree": 0}, "mean_difference": -0.353, "mean_absolute_difference_as_percent_of_the_mean_size": 13.8, "mean_absolute_difference_in_changes_between_members_as_percent_of_their_mean_size": 19.6}, "ωB97M-V against r²SCAN+rVV10": {"on_each_member's_sign": {"agree": 3, "disagree": 0}, "on_each_pair's_order": {"agree": 3, "disagree": 0}, "mean_difference": -0.11, "mean_absolute_difference_as_percent_of_the_mean_size": 4.3, "mean_absolute_difference_in_changes_between_members_as_percent_of_their_mean_size": 4.3}}}]}